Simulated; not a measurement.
{"capacitor": "A film of wurtzite Al₀.₆₇Sc₀.₃₃N (0001), 8 cation planes thick, at the polar bulk's lattice, between Ti-ended TiN(111) electrodes, polarised upwards, with one N vacancy in the layer of cation plane 7", "model": "It's a periodic stack at 0 K, which starts as one domain with abrupt, coherent interfaces, though the search may move their outermost anions. One slab of the electrode joins the film's top to the next image's bottom, which shorts the capacitor. The cell's area is 55.3 Å², each plane has 6 of the film's cations, and the electrodes are strained onto it. The alloy is one ordered arrangement, with the same composition in every layer, and its rarer cations in zigzag chains of neighbours across the film, so its gap can differ from a random alloy's. Unless a change is named, the film starts stoichiometric, in whole bilayers. Polarisation is counted from the flat, layered form's, so it points to the metal-polar face.", "method": "Plane-wave PAW DFT in VASP 6.6.1 at 520 eV, with 3 irreducible k-points, Gaussian smearing of 0.15 eV and no spin. For each face the learned potential PET-MAD proposed structures, from a basin-hopping search of the registry and the outermost atoms' places, at one orientation of the electrode. Where it found several low ones, they were ranked by three DFT steps each, in a film of 6 cation planes whose middle was held as in the bulk. The whole stack's atoms and its third cell vector were then relaxed in r²SCAN+rVV10, with PET-MAD proposing the steps. Every other method is a single point on that structure. In that relaxed stack PET-MAD tried 6 anions to take. After three DFT steps its best starts had 0.00 eV and 0.00 eV (from the unrelaxed site) over the one that was relaxed in r²SCAN+rVV10, as a neutral cell. The defect repeats every 55 Å² (1.8×10¹⁴ cm⁻²), with its nearest image 5.6 Å away. A defect can trade electrons with the electrodes, and a charged one is then a sheet of charge, which can cost more than a dilute one would. The N goes to N₂ at 0 K, with no zero-point energy or correction of the molecule's binding. Where atoms took each other's sites, the defect is given where it ended. The emptied site is carried with the cation planes beside it. The bands' shifts are those of the electrostatic potential at the cations. A barrier is the distance from the Fermi level to the film's band edge, extrapolated to its outermost cations along the straight line of the electrostatic potential at its middle's atoms, whose slope is the field. In a polar (001) fluorite that line is fitted with a tail from each face, which falls to 31% a plane, so its field is the one that the middle would have without the faces' distortions. r²SCAN+rVV10's edges are those of a crystal that repeats the film's middle, on a Γ-centred mesh and without spin–orbit coupling. A layer's offset is null where it lacks a fifth or more of the bulk's anions.", "known_errors": "These energies have no measured values to be checked against. Faces of nearly the same energy can have very different barriers, and the search can miss a lower one. Between HfO₂, Hf₀.₅Zr₀.₅O₂ and ZrO₂ on one electrode, beyond the usual shift between those films, 30% of the barriers differed by over 0.25 eV (14% of their mean), and the worst by 2.5 eV, which can reverse the change on switching. So such a difference may come from the face that was found, and not from the film or electrode.", "numerical_checks": "The relaxation took 4 DFT points, and left a largest force of 0.019 eV/Å. A single point with spin ended with no moment over 0.05 µB.", "doubts": ["The electrode is strained by up to 5.6%."], "the_film's_bulk": {"lattice": "stress-free", "atoms_in_its_cell": 12, "that_cell's_r²SCAN+rVV10_edges_A": [5.636, 5.657, 4.96], "angles_deg": [90.0, 90.0, 119.9], "gaps_eV": {"r²SCAN+rVV10": 3.28, "PBEsol": 2.8, "LDA": 2.75, "RPBE": 2.94, "TASK": 3.93, "HSE06": 4.2}, "the_polar_phase's_r²SCAN+rVV10_polarisation_across_the_film_uC_per_cm2": 106.3, "its_PBEsol_optical_permittivity": 5.7}, "the_electrodes": {"crystal": "rock-salt TiN", "face": "Ti-ended TiN(111)", "r²SCAN+rVV10_bulk_a_b_c_A": [4.222, 4.222, 4.222], "principal_strains_to_fit_the_film_percent": [-5.1, -5.6], "atomic_planes": 7, "atoms_in_its_first_plane": {"Ti": 8}}, "energy_to_make_it_eV": {"r²SCAN+rVV10": 4.42, "PBEsol": 3.91, "LDA": 4.37, "RPBE": 3.35, "the_methods_agree_in_sign": "yes", "PBEsol_on_a_finer_k-mesh": 3.91}, "without_the_defect": {"outcome": "It stays polar, with 106% of the bulk's polarisation across its middle.", "r²SCAN+rVV10_barriers_at_the_bottom_and_top_eV": {"for_electrons": [0.73, 1.78], "for_holes": [2.67, 1.62]}, "r²SCAN+rVV10_upward_field_MV_per_cm": 6.0}, "r²SCAN+rVV10_surroundings": {"the_emptied_site": {"height_above_the_bottom_cation_plane_A": 14.55, "its_nearest_atoms_before_A": "Al 1.91; Al 1.91; Sc 2.13; Sc 2.14; Sc 2.88", "and_after_A": "Al 1.95; Al 1.96; Sc 2.12; Sc 2.38; Sc 2.96"}, "electrons_that_the_electrode's_own_atoms_gain_at_the_bottom_and_top_by_Bader": [0.11, -0.02], "cation_planes_from_the_bottom": {"height_A": [0.0, 2.46, 4.93, 7.43, 9.91, 12.39, 14.94, 17.5], "cations'_offset_above_their_layer's_anions_A": [0.61, 0.5, 0.51, 0.51, 0.51, 0.51, 0.57, 0.64], "that_offset_in_the_bulk_A": [0.5, 0.5, 0.5, 0.5, 0.5, 0.5, 0.5, 0.5], "states_at_the_Fermi_level_per_eV_and_cation": [0.049, 0.0073, 0.00075, 0.00013, 0.00017, 0.0014, 0.0049, 0.014], "cations'_mean_Bader_charge_e": [2.14, 2.23, 2.23, 2.23, 2.23, 2.21, 1.98, 1.67], "that_offset_without_the_defect_A": [0.63, 0.53, 0.53, 0.54, 0.54, 0.54, 0.53, 0.56], "the_defect's_shift_of_the_bands_against_the_Fermi_level_eV": [-0.04, -0.15, -0.27, -0.42, -0.53, -0.61, -0.7, -0.3]}}, "r²SCAN+rVV10_structure": {"formula": "Sc16N71Al32Ti32", "cell_A": [[5.636, 0.0, 0.0], [0.0, 9.81, 0.0], [0.166, -4.889, 30.029]], "only_these_atoms_are_printed": "those within 4.5 Å of the defect", "the_emptied_site_x_y_z_A": [2.06, 0.0, 14.55], "atoms_x_y_z_A": "N 2.94 1.80 11.81; N 2.94 8.02 11.81; N 5.52 0.00 12.02; Sc 1.98 0.00 12.17; Al 4.71 1.69 12.44; Al 4.71 8.12 12.44; Al 1.88 3.22 12.45; Al 1.88 6.60 12.45; N 4.62 1.78 14.31; N 4.62 8.04 14.31; N 1.79 3.08 14.32; N 1.79 6.74 14.32; Sc 5.59 0.00 14.84; Al 0.03 3.22 14.99; Al 0.03 6.59 14.99; Al 2.88 1.72 15.00; Al 2.88 8.10 15.00; N 5.48 0.01 16.86; N 0.09 3.11 16.86; N 2.91 1.79 16.86; N 0.09 6.71 16.86; N 2.91 8.04 16.86; Al 1.88 3.26 17.50; Al 4.72 8.18 17.50; Sc 1.92 0.01 17.51; Al 4.72 1.65 17.51; Al 1.88 6.56 17.51"}, "run_times": ["r²SCAN+rVV10 relaxation of the film's bulk crystal in VASP (12 atoms): 1,844 s on 32 vCPUs (AMD EPYC).", "r²SCAN+rVV10, PBEsol, LDA, RPBE, TASK band edges of the film's bulk crystal in VASP (12 atoms): 82 s on 32 vCPUs (Intel Xeon).", "HSE06 band edges of the film's bulk crystal in VASP (12 atoms): 927 s on 32 vCPUs (AMD EPYC).", "r²SCAN+rVV10 Berry phases and PBEsol optical permittivity of the film's bulk crystal in VASP (12 atoms): 672 s on 32 vCPUs (AMD EPYC).", "r²SCAN+rVV10 relaxation of an electrode's bulk crystal in VASP (8 atoms): 752 s on 16 vCPUs (AMD EPYC).", "r²SCAN+rVV10 relaxation and single points of a molecule in VASP (2 atoms): 178 s on 16 vCPUs (AMD EPYC).", "search for an interface's structure with the learned potential PET-MAD, 2 runs (104 atoms): 495 to 572 s each on 32 vCPUs (AMD EPYC, Intel Xeon).", "first relaxation of a capacitor with the learned potential PET-MAD, 5 runs (128 to 152 atoms): 16 to 29 s each on 8 vCPUs (AMD EPYC).", "r²SCAN+rVV10 relaxation of a capacitor in VASP, with steps from PET-MAD, 7 runs (128 to 152 atoms): 1,398 to 3,572 s each on 32 vCPUs (AMD EPYC, Intel Xeon).", "search for a defect's site with the learned potential PET-MAD (152 atoms): 70 s on 32 vCPUs (AMD EPYC).", "r²SCAN+rVV10 single point of a capacitor in VASP, with Bader charges by critic2, 2 runs (151 to 152 atoms): 1,287 to 1,305 s each on 32 vCPUs (AMD EPYC, Intel Xeon).", "PBEsol, LDA, RPBE single points of a capacitor in VASP, 2 runs (151 to 152 atoms): 767 to 909 s each on 32 vCPUs (Intel Xeon).", "PBEsol single point of a capacitor in VASP, 2 runs (151 to 152 atoms): 941 to 1,089 s each on 32 vCPUs (AMD EPYC, Intel Xeon).", "r²SCAN+rVV10 single point of a capacitor with spin in VASP, 2 runs (151 to 152 atoms): 2,324 to 2,664 s each on 32 vCPUs (AMD EPYC, Intel Xeon).", "TASK single point of a capacitor in VASP (152 atoms): 976 s on 32 vCPUs (AMD EPYC).", "r²SCAN+rVV10 band edges and Berry phase of a crystal that repeats the film's middle in VASP (12 atoms): 92 s on 32 vCPUs (AMD EPYC)."]}